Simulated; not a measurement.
{"formula": "GeTe2F12", "space_group": "Pnnm", "property": "infrared spectrum", "method": {"name": "r²SCAN, from the harmonic vibrations at Γ and the Born charges", "program": "dft", "known_error": "In our tests of r²SCAN on 200 measured infrared and Raman lines of 41 crystals, half of the frequencies were within 1.6% and nine in ten within 7%, soft ones worst, but no intensity was compared with a measurement."}, "notes": ["By symmetry, the optical modes are 12Ag + 12B1g + 9B2g + 9B3g, seen in Raman spectra alone; 9B1u + 13B2u + 13B3u, seen in infrared spectra alone; and 10Au, seen in neither.", "Only a few kinds of bond are examined in naming a mode's motion, so it may also stretch others.", "The lines are at their harmonic, transverse frequencies. Stability away from Γ wasn't calculated. Intensities are areas, averaged over directions and for a mole of the formula as it's written. A relative one has the largest as 100, and is null where symmetry forbids the line. Brackets give the direction of the field that is absorbed. Only the main shares of the kinetic energy are given.", "The values leave out spin–orbit coupling.", "The remaining notes are on the crystal's structure and ground state.", "The gap of a halide in r²SCAN is typically 25 to 35% too narrow, by our tests."], "caution": "Some of these results are doubtful; see the notes after them.", "values": {"infrared_active_lines": 35, "strongest_line_cm-1": 550, "its_intensity_km_per_mol": 978, "total_intensity_km_per_mol": 4318, "highest_polar_longitudinal_frequency_cm-1": 700, "lines": [{"frequency_cm-1": 30, "symmetry": "Ag", "relative_intensity": null, "raman_active": true, "kinetic_energy": "Te 53%, F 47%", "motion": "shifts TeF₃ groups"}, {"frequency_cm-1": 32, "symmetry": "Au", "relative_intensity": null, "raman_active": false, "kinetic_energy": "F 51%, Te 36%", "motion": "shifts TeF₃ groups"}, {"frequency_cm-1": 50, "symmetry": "B3u (∥ a)", "relative_intensity": 0, "raman_active": false, "kinetic_energy": "Te 56%, F 41%", "motion": "shifts TeF₃ groups"}, {"frequency_cm-1": 51, "symmetry": "B2g", "relative_intensity": null, "raman_active": true, "kinetic_energy": "F 73%, Te 27%", "motion": "shifts TeF₃ groups"}, {"frequency_cm-1": 51, "symmetry": "B2u (∥ b)", "relative_intensity": 0, "raman_active": false, "kinetic_energy": "F 71%, Ge 16%"}, {"frequency_cm-1": 52, "symmetry": "B3g", "relative_intensity": null, "raman_active": true, "kinetic_energy": "F 63%, Te 37%", "motion": "shifts TeF₃ groups"}, {"frequency_cm-1": 59, "symmetry": "B1g", "relative_intensity": null, "raman_active": true, "kinetic_energy": "F 52%, Te 48%", "motion": "shifts TeF₃ groups"}, {"frequency_cm-1": 67, "symmetry": "Ag", "relative_intensity": null, "raman_active": true, "kinetic_energy": "Te 51%, F 49%", "motion": "shifts TeF₃ groups"}, {"frequency_cm-1": 71, "symmetry": "B2u (∥ b)", "relative_intensity": 3, "raman_active": false, "kinetic_energy": "Te 57%, F 35%", "motion": "shifts TeF₃ groups"}, {"frequency_cm-1": 75, "symmetry": "B2g", "relative_intensity": null, "raman_active": true, "kinetic_energy": "F 71%, Te 29%", "motion": "turns GeF₆ groups"}, {"frequency_cm-1": 76, "symmetry": "B1g", "relative_intensity": null, "raman_active": true, "kinetic_energy": "F 50%, Te 50%", "motion": "shifts TeF₃ groups"}, {"frequency_cm-1": 80, "symmetry": "B3g", "relative_intensity": null, "raman_active": true, "kinetic_energy": "F 93%", "motion": "turns GeF₆ groups"}, {"frequency_cm-1": 87, "symmetry": "B1u (∥ c)", "relative_intensity": 4, "raman_active": false, "kinetic_energy": "F 86%"}, {"frequency_cm-1": 88, "symmetry": "Au", "relative_intensity": null, "raman_active": false, "kinetic_energy": "F 83%"}, {"frequency_cm-1": 101, "symmetry": "B2g", "relative_intensity": null, "raman_active": true, "kinetic_energy": "F 97%"}, {"frequency_cm-1": 108, "symmetry": "B3u (∥ a)", "relative_intensity": 1, "raman_active": false, "kinetic_energy": "F 62%, Ge 24%", "motion": "shifts GeF₆ groups"}, {"frequency_cm-1": 116, "symmetry": "Ag", "relative_intensity": null, "raman_active": true, "kinetic_energy": "F 70%, Te 30%"}, {"frequency_cm-1": 119, "symmetry": "B1u (∥ c)", "relative_intensity": 0, "raman_active": false, "kinetic_energy": "F 99%", "motion": "turns TeF₃ groups"}, {"frequency_cm-1": 119, "symmetry": "B2u (∥ b)", "relative_intensity": 15, "raman_active": false, "kinetic_energy": "F 65%, Ge 21%", "motion": "shifts GeF₆ groups"}, {"frequency_cm-1": 120, "symmetry": "B1g", "relative_intensity": null, "raman_active": true, "kinetic_energy": "F 88%", "motion": "turns GeF₆ groups"}, {"frequency_cm-1": 127, "symmetry": "B3g", "relative_intensity": null, "raman_active": true, "kinetic_energy": "F 100%", "motion": "turns GeF₆ groups"}, {"frequency_cm-1": 130, "symmetry": "Au", "relative_intensity": null, "raman_active": false, "kinetic_energy": "F 69%, Te 30%", "motion": "turns TeF₃ groups"}, {"frequency_cm-1": 133, "symmetry": "B3u (∥ a)", "relative_intensity": 5, "raman_active": false, "kinetic_energy": "F 67%, Te 28%", "motion": "turns TeF₃ groups"}, {"frequency_cm-1": 143, "symmetry": "B3u (∥ a)", "relative_intensity": 3, "raman_active": false, "kinetic_energy": "F 59%, Ge 32%", "motion": "shifts GeF₆ groups"}, {"frequency_cm-1": 145, "symmetry": "B3g", "relative_intensity": null, "raman_active": true, "kinetic_energy": "F 64%, Te 36%", "motion": "turns TeF₃ groups"}, {"frequency_cm-1": 150, "symmetry": "Au", "relative_intensity": null, "raman_active": false, "kinetic_energy": "F 89%", "motion": "turns TeF₃ groups"}, {"frequency_cm-1": 152, "symmetry": "B1u (∥ c)", "relative_intensity": 37, "raman_active": false, "kinetic_energy": "F 65%, Te 34%", "motion": "turns TeF₃ groups"}, {"frequency_cm-1": 158, "symmetry": "B2g", "relative_intensity": null, "raman_active": true, "kinetic_energy": "F 74%, Te 26%", "motion": "turns TeF₃ groups"}, {"frequency_cm-1": 158, "symmetry": "B2u (∥ b)", "relative_intensity": 15, "raman_active": false, "kinetic_energy": "F 65%, Te 25%", "motion": "turns TeF₃ groups"}, {"frequency_cm-1": 161, "symmetry": "B1g", "relative_intensity": null, "raman_active": true, "kinetic_energy": "F 64%, Te 36%", "motion": "turns TeF₃ groups"}, {"frequency_cm-1": 162, "symmetry": "B3g", "relative_intensity": null, "raman_active": true, "kinetic_energy": "F 96%", "motion": "turns TeF₃ groups"}, {"frequency_cm-1": 163, "symmetry": "Ag", "relative_intensity": null, "raman_active": true, "kinetic_energy": "F 78%, Te 22%", "motion": "turns TeF₃ groups"}, {"frequency_cm-1": 165, "symmetry": "B2g", "relative_intensity": null, "raman_active": true, "kinetic_energy": "F 100%", "motion": "turns TeF₃ groups"}, {"frequency_cm-1": 205, "symmetry": "B2u (∥ b)", "relative_intensity": 0, "raman_active": false, "kinetic_energy": "F 97%", "motion": "bends GeF₆ groups"}, {"frequency_cm-1": 210, "symmetry": "B3u (∥ a)", "relative_intensity": 0, "raman_active": false, "kinetic_energy": "F 96%", "motion": "bends GeF₆ groups"}, {"frequency_cm-1": 211, "symmetry": "Au", "relative_intensity": null, "raman_active": false, "kinetic_energy": "F 95%", "motion": "bends GeF₆ groups"}, {"frequency_cm-1": 215, "symmetry": "B1u (∥ c)", "relative_intensity": 9, "raman_active": false, "kinetic_energy": "F 93%", "motion": "bends GeF₆ groups"}, {"frequency_cm-1": 220, "symmetry": "Au", "relative_intensity": null, "raman_active": false, "kinetic_energy": "F 98%", "motion": "bends GeF₆ groups"}, {"frequency_cm-1": 223, "symmetry": "B1u (∥ c)", "relative_intensity": 4, "raman_active": false, "kinetic_energy": "F 99%", "motion": "bends GeF₆ groups"}, {"frequency_cm-1": 242, "symmetry": "Ag", "relative_intensity": null, "raman_active": true, "kinetic_energy": "F 96%", "motion": "bends TeF₃ groups"}, {"frequency_cm-1": 251, "symmetry": "B2g", "relative_intensity": null, "raman_active": true, "kinetic_energy": "F 97%", "motion": "bends TeF₃ groups"}, {"frequency_cm-1": 257, "symmetry": "B2u (∥ b)", "relative_intensity": 9, "raman_active": false, "kinetic_energy": "F 89%", "motion": "bends TeF₃ groups"}, {"frequency_cm-1": 258, "symmetry": "B3u (∥ a)", "relative_intensity": 3, "raman_active": false, "kinetic_energy": "F 91%", "motion": "bends TeF₃ groups"}, {"frequency_cm-1": 263, "symmetry": "B3g", "relative_intensity": null, "raman_active": true, "kinetic_energy": "F 97%", "motion": "bends TeF₃ groups"}, {"frequency_cm-1": 269, "symmetry": "B1g", "relative_intensity": null, "raman_active": true, "kinetic_energy": "F 90%", "motion": "bends TeF₃ groups"}, {"frequency_cm-1": 274, "symmetry": "B1u (∥ c)", "relative_intensity": 1, "raman_active": false, "kinetic_energy": "F 86%"}, {"frequency_cm-1": 280, "symmetry": "Au", "relative_intensity": null, "raman_active": false, "kinetic_energy": "F 91%"}, {"frequency_cm-1": 285, "symmetry": "Ag", "relative_intensity": null, "raman_active": true, "kinetic_energy": "F 88%", "motion": "bends TeF₃ groups"}, {"frequency_cm-1": 290, "symmetry": "B3u (∥ a)", "relative_intensity": 8, "raman_active": false, "kinetic_energy": "F 85%", "motion": "bends TeF₃ groups"}, {"frequency_cm-1": 297, "symmetry": "B2u (∥ b)", "relative_intensity": 0, "raman_active": false, "kinetic_energy": "F 84%", "motion": "bends TeF₃ groups"}, {"frequency_cm-1": 298, "symmetry": "B1g", "relative_intensity": null, "raman_active": true, "kinetic_energy": "F 86%", "motion": "bends TeF₃ groups"}, {"frequency_cm-1": 304, "symmetry": "B1g", "relative_intensity": null, "raman_active": true, "kinetic_energy": "F 99%", "motion": "bends GeF₆ groups"}, {"frequency_cm-1": 310, "symmetry": "Ag", "relative_intensity": null, "raman_active": true, "kinetic_energy": "F 98%", "motion": "bends GeF₆ groups"}, {"frequency_cm-1": 318, "symmetry": "B3g", "relative_intensity": null, "raman_active": true, "kinetic_energy": "F 99%", "motion": "bends GeF₆ groups"}, {"frequency_cm-1": 325, "symmetry": "B2g", "relative_intensity": null, "raman_active": true, "kinetic_energy": "F 100%", "motion": "bends GeF₆ groups"}, {"frequency_cm-1": 329, "symmetry": "Au", "relative_intensity": null, "raman_active": false, "kinetic_energy": "F 63%, Ge 32%", "motion": "bends GeF₆ groups"}, {"frequency_cm-1": 329, "symmetry": "B1g", "relative_intensity": null, "raman_active": true, "kinetic_energy": "F 100%", "motion": "bends GeF₆ groups"}, {"frequency_cm-1": 330, "symmetry": "Ag", "relative_intensity": null, "raman_active": true, "kinetic_energy": "F 100%", "motion": "bends GeF₆ groups"}, {"frequency_cm-1": 330, "symmetry": "B1u (∥ c)", "relative_intensity": 3, "raman_active": false, "kinetic_energy": "F 69%, Ge 28%", "motion": "bends GeF₆ groups"}, {"frequency_cm-1": 332, "symmetry": "B2u (∥ b)", "relative_intensity": 4, "raman_active": false, "kinetic_energy": "F 60%, Ge 37%", "motion": "bends GeF₆ groups"}, {"frequency_cm-1": 340, "symmetry": "B3u (∥ a)", "relative_intensity": 0, "raman_active": false, "kinetic_energy": "F 68%, Ge 31%", "motion": "bends GeF₆ groups"}, {"frequency_cm-1": 364, "symmetry": "B2u (∥ b)", "relative_intensity": 3, "raman_active": false, "kinetic_energy": "F 67%, Ge 32%", "motion": "bends GeF₆ groups"}, {"frequency_cm-1": 366, "symmetry": "B3u (∥ a)", "relative_intensity": 5, "raman_active": false, "kinetic_energy": "F 68%, Ge 30%", "motion": "bends GeF₆ groups"}, {"frequency_cm-1": 415, "symmetry": "B3g", "relative_intensity": null, "raman_active": true, "kinetic_energy": "F 100%", "motion": "stretches Ge–F antisymmetrically"}, {"frequency_cm-1": 417, "symmetry": "B2g", "relative_intensity": null, "raman_active": true, "kinetic_energy": "F 100%", "motion": "stretches Ge–F antisymmetrically"}, {"frequency_cm-1": 420, "symmetry": "Ag", "relative_intensity": null, "raman_active": true, "kinetic_energy": "F 100%", "motion": "stretches Ge–F antisymmetrically"}, {"frequency_cm-1": 478, "symmetry": "B1g", "relative_intensity": null, "raman_active": true, "kinetic_energy": "F 100%", "motion": "stretches Ge–F antisymmetrically"}, {"frequency_cm-1": 537, "symmetry": "Au", "relative_intensity": null, "raman_active": false, "kinetic_energy": "F 75%, Ge 25%", "motion": "stretches Ge–F antisymmetrically"}, {"frequency_cm-1": 541, "symmetry": "B1u (∥ c)", "relative_intensity": 96, "raman_active": false, "kinetic_energy": "F 74%, Ge 26%", "motion": "stretches Ge–F antisymmetrically"}, {"frequency_cm-1": 548, "symmetry": "B3u (∥ a)", "relative_intensity": 43, "raman_active": false, "kinetic_energy": "F 75%, Ge 25%", "motion": "stretches Ge–F antisymmetrically"}, {"frequency_cm-1": 550, "symmetry": "B2u (∥ b)", "relative_intensity": 100, "raman_active": false, "kinetic_energy": "F 75%, Ge 25%", "motion": "stretches Ge–F antisymmetrically"}, {"frequency_cm-1": 572, "symmetry": "B2u (∥ b)", "relative_intensity": 2, "raman_active": false, "kinetic_energy": "F 79%, Ge 19%", "motion": "stretches Ge–F antisymmetrically"}, {"frequency_cm-1": 606, "symmetry": "B3u (∥ a)", "relative_intensity": 12, "raman_active": false, "kinetic_energy": "F 78%, Ge 19%", "motion": "stretches Ge–F antisymmetrically"}, {"frequency_cm-1": 623, "symmetry": "Ag", "relative_intensity": null, "raman_active": true, "kinetic_energy": "F 98%", "motion": "stretches Ge–F symmetrically"}, {"frequency_cm-1": 625, "symmetry": "B1g", "relative_intensity": null, "raman_active": true, "kinetic_energy": "F 100%", "motion": "stretches Ge–F symmetrically"}, {"frequency_cm-1": 627, "symmetry": "B2g", "relative_intensity": null, "raman_active": true, "kinetic_energy": "F 88%", "motion": "stretches Te–F antisymmetrically"}, {"frequency_cm-1": 630, "symmetry": "B1u (∥ c)", "relative_intensity": 23, "raman_active": false, "kinetic_energy": "F 87%", "motion": "stretches Te–F antisymmetrically"}, {"frequency_cm-1": 635, "symmetry": "B3u (∥ a)", "relative_intensity": 2, "raman_active": false, "kinetic_energy": "F 85%", "motion": "stretches Te–F antisymmetrically"}, {"frequency_cm-1": 636, "symmetry": "Ag", "relative_intensity": null, "raman_active": true, "kinetic_energy": "F 88%", "motion": "stretches Te–F antisymmetrically"}, {"frequency_cm-1": 638, "symmetry": "B3g", "relative_intensity": null, "raman_active": true, "kinetic_energy": "F 87%", "motion": "stretches Te–F antisymmetrically"}, {"frequency_cm-1": 639, "symmetry": "B2u (∥ b)", "relative_intensity": 12, "raman_active": false, "kinetic_energy": "F 87%", "motion": "stretches Te–F antisymmetrically"}, {"frequency_cm-1": 646, "symmetry": "Au", "relative_intensity": null, "raman_active": false, "kinetic_energy": "F 85%", "motion": "stretches Te–F antisymmetrically"}, {"frequency_cm-1": 658, "symmetry": "B1g", "relative_intensity": null, "raman_active": true, "kinetic_energy": "F 86%", "motion": "stretches Te–F antisymmetrically"}, {"frequency_cm-1": 670, "symmetry": "Ag", "relative_intensity": null, "raman_active": true, "kinetic_energy": "F 89%", "motion": "stretches Te–F symmetrically"}, {"frequency_cm-1": 682, "symmetry": "B3u (∥ a)", "relative_intensity": 15, "raman_active": false, "kinetic_energy": "F 84%", "motion": "stretches Te–F symmetrically"}, {"frequency_cm-1": 687, "symmetry": "B1g", "relative_intensity": null, "raman_active": true, "kinetic_energy": "F 86%", "motion": "stretches Te–F symmetrically"}, {"frequency_cm-1": 695, "symmetry": "B2u (∥ b)", "relative_intensity": 2, "raman_active": false, "kinetic_energy": "F 84%", "motion": "stretches Te–F symmetrically"}]}, "structure": {"cell": {"a": 7.09, "b": 10.832, "c": 6.369}, "sites": [["Ge", "2a", 0, 0, 0], ["Te", "4g", 0.3848, 0.2944, 0], ["F", "4g", 0.1621, 0.1274, 0], ["F", "4g", 0.3828, 0.6254, 0], ["F", "8h", 0.0176, 0.69, 0.2946], ["F", "8h", 0.1395, 0.924, 0.1989]], "relaxed_in": "r²SCAN", "starting_structure": "a guess, made by putting other elements into another crystal's structure, and relaxing or resizing it with learned potentials"}, "ground_state": {"method": "r²SCAN", "program": "dft", "energy_above_hull_meV_per_atom": 0, "magnetic_order": "none"}, "notes_on_the_results": {"notes": ["The second strongest line, at 541 cm⁻¹, is 96% as strong as the strongest, so a small error could make them change places.", "The Born charges, as means over directions and each element's atoms, are 4.16 for Ge, 3.98 for Te and −1.01 for F. A line's dipole needn't follow from the mean Born charges, since their principal values run from 2.93 to 4.54 for Te and from −2.53 to −0.40 for F."]}, "run_times": {"this_property": ["r²SCAN DFPT Γ-point phonons, permittivity and Born charges with their ground state (30 atoms, 24 k-points, further k-points of its own for the field's response): 70 s on 16 vCPUs (AMD EPYC)."]}}